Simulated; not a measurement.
{"material": "Fm-3m CaO(100) on I4/mmm Ba₂ZrS₄(001)", "family": "junctions of semiconductors and insulators", "design": {"substrate": "Ba2ZrS4", "film": "CaO", "fit": 1}, "method": "One abrupt interface between two stoichiometric slabs in vacuum, at 0 K, with the film strained to the substrate. Indices are on the axes of each space group's standard setting. Each crystal was relaxed beforehand in r²SCAN+rVV10 in VASP. The learned potential PET-MAD ranked its faces and endings, and with D3 chose the arrangement, and but for magnetic metals and some other magnets set the film's thinning and inner displacements and each slab's far face, which DFT holds as they are. r²SCAN+rVV10 in our DFT code (PAW, 480 eV, dipole correction) relaxed up to 6 Å on each side of the interface, and the same atoms of each slab alone, for up to three pairs of endings. The values are those of the pair with the highest work of separation less the cost of its two cuts, which is the potential's less what the bare slabs gain in DFT. Band edges are those of the unstrained bulk crystals in HSE06, plus any spin–orbit shift from r²SCAN in VASP, lined up by the atoms' potentials in each slab's middle, and followed to the interface along any field there.", "check_against_measurements": {"summary": "The valence offsets were compared with published measurements on 103 pairs, whatever face was measured, and the conduction offsets on 40, many of them derived from measured gaps. They were 0.91 and 0.93 eV off (root mean square). Half of the valence offsets were within 0.38 eV, but 19 missed by over 1 eV, and the worst by 3.9 eV. Sorted afterwards, those with a face that is said to be made neutral by a partly filled plane, or with a warning of a field, did no better than predicting no change, and those with a gap of over 6 eV were about 1.2 eV off. The work and the dipole are unchecked. About a fifth of the library was added after this comparison: most of its magnets, ordered alloys and semimetals, every crystal of over 24 atoms, and those with Pr, Nd or a noble gas.", "properties": {"valence offset": {"bar": "missed, with a mean error in a change of 0.92 eV, against a bar of 0.35 and 1.76 for predicting no change", "least_change_taken_as_resolved": "0.95 eV"}, "conduction offset": {"bar": "missed, with a mean error in a change of 0.70 eV, against a bar of 0.35 and 1.42 for predicting no change", "least_change_taken_as_resolved": "0.95 eV"}}}, "known_limit": "Our DFT code often warns that a k-mesh, which is shifted off Γ, lacks the crystal's symmetry. For 107 bulk crystals with that warning, the HSE06 gaps were within 0.1 eV of VASP's. Its effect on the slabs is untested.", "warnings": ["Nothing tests how far the two crystals would react in time, or whether this interface could be grown. Other faces, endings or oxygen contents can give very different values."], "substrate": {"formula": "Ba2ZrS4", "space_group": "I4/mmm", "lattice_lengths_A": [4.958, 4.958, 15.764], "face": "(001)", "cells_in_the_ending": 1, "outer_planes_before_relaxing": "S, Ba at 0.3 Å, ZrS₂ at 2.6 Å", "on_the_relaxed_bare_face": "each element's outermost atom lies at a depth of 0.0 Å for S, 0.4 Å for Ba and 2.5 Å for Zr", "hse06_gap_eV": 1.36, "r2scan_rvv10_gap_without_spin_orbit_coupling_eV": 0.9, "spin_orbit_coupling_included": true, "bare_ionisation_energy_eV": 4.93, "bare_electron_affinity_eV": 3.57}, "film": {"formula": "CaO", "space_group": "Fm-3m", "lattice_lengths_A": [4.793, 4.793, 4.793], "face": "(100)", "cells_in_the_ending": 1, "outer_planes_before_relaxing": "CaO, CaO at 2.4 Å", "on_the_relaxed_bare_face": "each element's outermost atom lies at a depth of 0.0 Å for Ca and 0.0 Å for O", "note": "The lattice lengths are the unstrained crystal's, and the bare levels the strained film's.", "hse06_gap_eV": 5.31, "r2scan_rvv10_gap_without_spin_orbit_coupling_eV": 4.16, "spin_orbit_coupling_included": false, "bare_ionisation_energy_eV": 5.47, "bare_electron_affinity_eV": 0.16}, "fit": "2 cells of CaO(100) on 1 of Ba₂ZrS₄(001), with [010] along [010], in 24.6 Å² and 53 atoms; the film is strained by +3.5% and +3.5% in the plane and −1.4% along its normal", "values": {"valence_offset_eV": -1.18, "conduction_offset_eV": 2.77, "work_of_separation_J_per_m2": 0.49, "shortest_distance_across_A": 2.92, "interface_dipole_eV": -0.64, "alignment": "straddling (type I), with the lower conduction edge in Ba₂ZrS₄ and the higher valence edge in Ba₂ZrS₄"}, "standard_errors": {}, "definitions": {"valence_offset_eV": "The film's valence edge less the substrate's.", "conduction_offset_eV": "The film's conduction edge less the substrate's.", "work_of_separation_J_per_m2": "The energy to part the interface into two relaxed slabs, with the film still strained.", "shortest_distance_across_A": "The shortest distance between an atom of the substrate and one of the film.", "interface_dipole_eV": "How far joining raises the film's levels against the substrate's, from where a common vacuum level puts them."}, "search": ["the learned potential PET-MAD, with D3's dispersion, relaxed 32 placings, and has a work of separation of 0.57 J/m² for this one", "Ba₂ZrS₄ ends, before relaxing and in one cell of its face, in S, Ba at 0.3 Å, ZrS₂ at 2.6 Å", "CaO ends, before relaxing and in one cell of its face, in CaO, CaO at 2.4 Å"], "other_endings": [], "bonding": "shortest distance across 2.92 Å (O–Ba, the film's atom first); contacts within 1.17 times their covalent radii and 0.7 Å of both atoms' shortest: O–Ba 4.1 per nm² at 2.92 Å", "structure": {"cell_A": [[4.958, 0.0, 0.0], [0.0, 4.958, 0.0], [0.0, 0.0, 53.76]], "symbols": "S Ba Zr S S Ba S S Ba Zr S S Ba S S Ba Zr S S Ba S Ca O Ca O Ca O Ca O Ca O Ca O Ca O Ca O Ca O Ca O Ca O Ca O Ca O Ca O Ca O Ca O", "substrate_atoms": 21, "positions_from_the_learned_potential_A": [[4.95, 4.95, 6.86], [2.49, 2.48, 7.3], [0.0, 4.96, 9.4], [2.48, 4.96, 9.43], [0.01, 2.48, 9.43], [2.48, 2.48, 11.67], [0.0, 0.0, 12.01], [2.48, 2.48, 14.74], [0.0, 0.0, 15.08], [2.48, 2.48, 17.32], [4.96, 2.48, 17.32], [2.48, 4.96, 17.32], [4.96, 4.96, 19.55], [2.48, 2.48, 19.9], [4.96, 4.96, 22.62], [2.48, 2.48, 22.96], [0.02, 0.02, 25.19], [2.49, 0.05, 25.21], [0.05, 2.49, 25.21], [2.63, 2.64, 27.38], [4.86, 4.86, 27.76], [0.53, 0.55, 46.9], [0.53, 3.03, 46.88], [0.53, 3.04, 44.58], [0.52, 0.55, 44.58], [0.53, 0.56, 42.22], [0.53, 3.04, 42.22], [0.53, 3.04, 39.86], [0.53, 0.56, 39.86], [0.53, 0.56, 37.5], [0.53, 3.04, 37.5], [0.53, 3.04, 35.13], [0.53, 0.56, 35.13], [0.53, 0.56, 32.8], [0.51, 3.06, 32.77], [0.5, 3.07, 30.43], [0.6, 0.62, 30.62], [3.01, 3.03, 46.9], [3.0, 0.55, 46.88], [3.01, 0.56, 44.58], [3.0, 3.03, 44.58], [3.01, 3.04, 42.22], [3.01, 0.56, 42.22], [3.01, 0.56, 39.86], [3.01, 3.04, 39.86], [3.01, 3.04, 37.5], [3.01, 0.56, 37.5], [3.01, 0.56, 35.13], [3.01, 3.04, 35.13], [2.99, 3.02, 32.75], [3.03, 0.54, 32.77], [3.03, 0.52, 30.43], [2.95, 2.98, 30.3]], "relaxed_positions_A": [[4.95, 4.95, 6.86], [2.49, 2.48, 7.3], [0.0, 4.96, 9.4], [2.48, 4.96, 9.43], [0.01, 2.48, 9.43], [2.48, 2.48, 11.67], [0.0, 0.0, 12.01], [2.48, 2.48, 14.74], [0.0, 0.0, 15.08], [2.48, 2.48, 17.32], [4.96, 2.48, 17.32], [2.48, 4.96, 17.32], [4.96, 4.96, 19.55], [2.48, 2.48, 19.9], [4.96, 4.96, 22.62], [2.48, 2.48, 22.96], [0.04, 0.04, 25.21], [2.5, 0.06, 25.2], [0.06, 2.51, 25.2], [2.64, 2.65, 27.42], [4.87, 4.86, 27.77], [0.52, 0.54, 46.93], [0.52, 3.02, 46.91], [0.52, 3.03, 44.61], [0.51, 0.54, 44.61], [0.52, 0.55, 42.25], [0.52, 3.02, 42.25], [0.52, 3.02, 39.89], [0.52, 0.55, 39.89], [0.52, 0.55, 37.53], [0.52, 3.02, 37.53], [0.52, 3.02, 35.16], [0.52, 0.55, 35.16], [0.52, 0.55, 32.84], [0.5, 3.05, 32.8], [0.49, 3.04, 30.47], [0.6, 0.63, 30.65], [3.0, 3.02, 46.93], [2.99, 0.54, 46.91], [3.0, 0.55, 44.61], [2.99, 3.02, 44.61], [3.0, 3.02, 42.25], [3.0, 0.55, 42.25], [3.0, 0.55, 39.89], [3.0, 3.02, 39.89], [3.0, 3.02, 37.53], [3.0, 0.55, 37.53], [3.0, 0.55, 35.16], [3.0, 3.02, 35.16], [2.99, 3.01, 32.8], [3.02, 0.53, 32.8], [3.01, 0.52, 30.48], [2.94, 2.97, 30.31]], "largest_force_eV_per_A": 0.052}, "run_times": ["structure search with the learned potential PET-MAD and D3 (53 atoms): 64 s on 16 vCPUs (AMD EPYC).", "r²SCAN+rVV10 potentials and edges of a bulk crystal in our DFT code, 2 runs (2 to 7 atoms): 4 to 7 s each on 16 vCPUs (AMD EPYC).", "HSE06 band edges of a bulk crystal in our DFT code, 2 runs (2 to 7 atoms): 9 to 10 s each on 16 vCPUs (AMD EPYC).", "r²SCAN+rVV10 relaxation of a slab in our DFT code, 3 runs (21 to 53 atoms): 34 to 133 s each on 16 vCPUs (Intel Xeon).", "r²SCAN+rVV10 single point of a slab in our DFT code, 3 runs (21 to 53 atoms): 6 to 47 s each on 16 vCPUs (AMD EPYC, Intel Xeon)."]}